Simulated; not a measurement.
{"material": "Fm-3m HfN(100) on Fm-3m K₂PtCl₆(100)", "family": "metals on semiconductors and insulators", "design": {"substrate": "K2PtCl6", "film": "HfN", "fit": 1}, "method": "Our DFT code. r²SCAN+rVV10 with PAW at 480 eV and a dipole correction, on two stoichiometric slabs that meet at one interface, in vacuum. A metal's slab is about 12 Å thick, and another's about 18 to 22 Å, or less in the densest crystals. The learned potential PET-MAD, with D3, thins the strained film, relaxes each slab's far face, and searches the placings of a few stored endings. It moves a magnetic metal, and some other magnets, only as a whole, and those thin as a usual metal does. For up to three pairs of endings, DFT then relaxes up to 6 Å on each side of the interface, with the rest of the film rigid, and the same atoms of each slab alone. The values are those of the pair with the highest work of separation less the cost of its two cuts, which is the potential's less what the bare slabs gain in DFT. Band edges are the unstrained bulk crystals' in HSE06, plus spin–orbit shifts from r²SCAN in VASP where an element is as heavy as Cu (in a magnet, only with Se, Br, Te or I). They are lined up by the atoms' potentials in each slab's middle, and followed to the interface along any field there. Where a metal's carriers enter r²SCAN's own bands, they are read just behind the relaxed atoms. The crystals were relaxed once beforehand in VASP's r²SCAN+rVV10, and PET-MAD ranked their faces.", "check_against_measurements": {"summary": "The barriers were compared with published measurements on 249 pairs, whatever face was measured and with a pair's two barriers related by its measured gap, and were 0.45 eV off for electrons and 0.53 for holes (root mean square), with the largest misses on wide gaps. Their differences between two substrates under one metal beat predicting none, though for electrons only narrowly without the gaps of over 5 eV, but those between two metals on one substrate didn't: they were 0.44 eV off against 0.38, though 70% of those measured at 0.2 eV or more had the right sign. The works were compared with those of 62 pairs, mostly from liquid drops on ceramics or glass and then raised by 28% (the median by which the solid metals' calculated surface energies exceed their liquids' measured surface tensions), and were 0.76 J/m² too high on average, most of all on nitrides, SiC and diamond, and their differences were worse than predicting none (1.04 against 0.54 J/m²). The dipole is unchecked. Where two metals' barriers were calculated to differ by 0.65 eV or more, the measured difference was typically a third of that, so a ranking of metals is the calculation's, and may not hold in real contacts. The 25 electron barriers that were calculated at 0.6 eV or less, with 1.5 eV or more for holes, were 0.5 eV too low on average. About a fifth of the library was added after this comparison: most of its magnets, ordered alloys and semimetals, every crystal of over 24 atoms, and those with Pr, Nd or a noble gas. Eleven electron barriers with those metals, seven of them Cr's, were then 0.77 eV off, or 0.43 without Cr on BN, which was 2.2 eV too low. Three more were stopped unfinished.", "properties": {"electron barrier": {"bar": "missed, with an error in a change of substrate of 0.63 eV, against a bar of 0.40 and 1.31 for predicting no change", "least_change_taken_as_resolved": "0.65 eV"}, "hole barrier": {"bar": "missed, with an error in a change of substrate of 0.80 eV, against a bar of 0.40 and 1.71 for predicting no change", "least_change_taken_as_resolved": "0.8 eV"}}, "failed": {"a barrier's change between two metals on one substrate": "an error of 0.44 eV, against a bar of 0.40 and 0.38 for predicting no change", "work of separation": "an error in a change of 1.04 J/m², against a bar of 0.45 and 0.54 for predicting no change"}}, "known_limit": "Against measurements of liquid metals on crystals with a gap, this method's works of separation did worse than predicting no change. They are those of ideal, clean faces, and can be many times the measured ones, above all on diamond, SiC and nitrides. Our DFT code often warns that a k-mesh, which is shifted off Γ, lacks the crystal's symmetry. For 107 bulk crystals with that warning, the HSE06 gaps were within 0.1 eV of VASP's. Its effect on the slabs is untested.", "no_result": "In the learned potential PET-MAD the two crystals' atoms mix at once, so the search found no abrupt interface.", "run_times": ["r²SCAN+rVV10 potentials and edges of a bulk crystal in our DFT code (9 atoms): 11 s on 16 vCPUs (AMD EPYC).", "HSE06 band edges of a bulk crystal in our DFT code (9 atoms): 14 s on 16 vCPUs (AMD EPYC)."]}